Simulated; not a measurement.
{"series": "Thermal ALD from TiF4 and Al(CH3)3", "what_changes": "the film or its face", "about": "These values are gathered from the members' own records, and the series may have further members that aren't given here. A pair of members is compared in the methods that have both. The methods disagree on it if two put it in opposite orders, each by more than any stated margin, and it's otherwise too close to tell if one is within that margin. Signs are counted likewise. A percentage is null where the mean size is within the margin. Agreement between methods doesn't show that they're right.", "quantities": [{"quantity": "the width of the film's window of self-limited growth up to 400 °C, in K (25 for each temperature in it)", "methods_and_checks": ["Our own mean-field simulations of thermal ALD on one face of the film, every 25 °C from 50 to 650 °C, with rate constants from plane-wave DFT: rev-vdW-DF2's structures and vibrations, and each functional's single points. Doses are 10 Pa of the precursor for 2 s and 100 Pa of each co-reactant for 10 s. optB88-vdW is close kin to rev-vdW-DF2, and RPBE has no dispersion, which can give a molecule a false barrier to landing. The model has only the film's own surface and buries free carbon only where a quantity says so, so it can miss the decomposition that ends a real window. It assumes that by-products never return, so that an uphill cycle can run, that a dose of Si or B limits itself, and that just one layer of a compound film can react in a cycle, and mixes freely. It also assumes that H and a co-reactant's own species don't crowd the precursor's, though in DFT's layers they do. Many windows rest on that, so a note gives rev-vdW-DF2's value with shared crowding where it differs. Each cycle has its own list of steps, whose choice can change a carbon-bearing precursor's growth hundreds of times, and decide whether there is any. A full layer can jam, since a step's products need their whole size in it, which can give a false lack of growth. Growth can be very sensitive to those sizes: making one residue 7% smaller cut one cycle's a hundredfold, and giving fragments that differ only in H their own sizes, in place of one, moved some onsets by over 200 K, in several functionals alike. Growth counts as the film's where it's near its composition, the precursor doesn't go on depositing with its residues, and no one foreign solid stays favoured, with over one atom a nm² of its foreign elements on the face, through all the doses (in unlimited growth, the precursor's) of the last cycle, or of most of the last ones where they swing. One usually is after some dose, so a real film may be impure. Growth doesn't count as self-limited where a longer dose of the precursor, or of a co-reactant with Al or Zn, was found to raise the deposit steeply, to several layers. All four functionals put every checked deposition from a halide, a carbonyl or RuO4 too far uphill, by about half of its enthalpy's mean size, so a lack of growth, or etching, may be false even where they agree. This model missed our pass mark against published processes (70% of each outcome right, and temperatures within 50 K, better than guessing their median and 75% in order). So did an earlier version, whose cases guided its changes. It ran at its own doses, on flat faces, and is fitted to no case, but wasn't built blind to any. Growth counted, self-limited or not, at any temperature that the paper tried, unless one foreign solid stayed favoured. The figures are rev-vdW-DF2's. Its new cases are too few for a pass. Of 6 processes that grew the metal, it grew it in 3, but all of those are just old cases with one more dose. In 6 that grew an oxide or a nitride, it grew no metal, but nothing else either. For 7 precursors, its temperatures of decomposition were a mean 219 K from the published ones (42% of the absolute temperature; +162 K with its sign), or 120 K (23%; +40 K) if their carbon can become graphite, against 85 K for guessing their median. Many of the published ones are only upper bounds, and one is disputed. On the old cases, which are no test of the changes, it grew the metal in 19 of the 24 that did (RPBE in 4, and rev-vdW-DF2 in 2 if every adsorbate crowds every other), and wrongly in 3 of the 11 that didn't. It was off by 78 K (16%; +58 K) in 18 lowest reported temperatures of growth, against 47 K for guessing, and by 267 K (50%; +255 K) in 8 of decomposition, or 126 K (24%; +37 K) with graphite, against 86 K. Temperatures outside 50 to 650 °C count as those ends, and without graphite 9 of the 15 precursors didn't decompose below 650 °C. Most of the processes that grew the metal burn the ligands of Ru, Rh or Ir, and none confirms the model's growth from a chloride, or of a silicide or an aluminide. The model also missed our pass mark on published processes for Co, Cu, Ni, Pt, W and four nitrides, with no silicide or aluminide among them. They were listed beforehand, but the model was then changed after runs on closely related cycles, and a few weren't calculated. In rev-vdW-DF2 it grew the metal in 13 of 15 that did (7 if every adsorbate crowds every other, and 4 in RPBE), though two of those were only a Cu precursor's own decomposition. The count stayed at 13 until more of nitrogen's steps were added, which made it 14, but that came after these results had been seen, so the gain is no test. It grew the metal in just 2 of 12 more that had been set aside as poorer tests. It grew a conducting nitride in 2 of 10 that did, and only from 450 °C. Of 28 that gave an oxide, another nitride or nothing, it wrongly grew the conductor in 11 (4 with that crowding), and nothing in 14. With O₂ or O₃ as the only co-reactant, all 12 processes of Co, Cu, Ni and W really gave oxides, but it gave the metal in 7. It was off by a mean 122 K (23% of the absolute temperature; +89 K with its sign) in 11 lowest reported temperatures of growth, most of all on the nitrides, against 79 K for guessing their median. In 11 temperatures of decomposition, many only bounds and none on Cu or Ni, it was off by 264 K (51%; +264 K), or 135 K (26%; +84 K) with graphite, against 66 K. Those figures count as 650 °C the 2 that didn't grow below that, and the 7 that didn't decompose (1 with graphite)."], "members": [{"member": "Al₃Ti(110)", "note": "AlF or AlF3 or TiF3 leaves as fast as its vapour pressure in the model allows at 275 to 450 °C in rev-vdW-DF2; 375 to 625 °C in r²SCAN+rVV10; 300 to 500 °C in optB88-vdW; 150 °C in RPBE. That rate is an upper bound, and the pressure can be several powers of ten off, so any etching, onset or end of growth there is unsure. Up to 400 °C the film is etched as TiF3 in only some functionals (325 to 400 °C in RPBE), so that may be their error. At 325 °C that gas's vapour pressure is about 1e-4 Pa in rev-vdW-DF2, 1e-7 Pa in r²SCAN+rVV10, 1e-6 Pa in optB88-vdW and 1e3 Pa in RPBE. In rev-vdW-DF2 at 350 to 400 °C a dose converts or removes nearly all of the main solid in the one layer within reach, so with a deeper reach it might go on. Near or below the simulated amounts of C*, DFT's layers rebuild the face or react, so their saturation is unsure, and a real face may go on reacting.", "rev-vdW-DF2": 0.0, "r²SCAN+rVV10": 0.0, "optB88-vdW": 0.0, "RPBE": 0.0}, {"member": "γ-TiAl(110)", "note": "AlF or AlF3 or TiF3 leaves as fast as its vapour pressure in the model allows at 275 to 375 °C in rev-vdW-DF2; 375 to 575 °C in r²SCAN+rVV10; 325 to 400 °C in optB88-vdW. That rate is an upper bound, and the pressure can be several powers of ten off, so any etching, onset or end of growth there is unsure. At 400 °C in optB88-vdW the cycles don't settle, but swing, and their mean is given. Such swings need the model's uniform layer, and may not be real. Up to 400 °C the film is etched as TiF3 in only some functionals (300 to 400 °C in RPBE), so that may be their error. At 300 °C that gas's vapour pressure is about 1e-5 Pa in rev-vdW-DF2, 1e-8 Pa in r²SCAN+rVV10, 1e-6 Pa in optB88-vdW and 1e3 Pa in RPBE. Near or below the simulated amounts of C*, DFT's layers rebuild the face or react, so their saturation is unsure, and a real face may go on reacting.", "rev-vdW-DF2": 0.0, "r²SCAN+rVV10": 0.0, "optB88-vdW": 0.0, "RPBE": 0.0}], "agreement": {"margin": 25.0, "all methods but RPBE": {"on_each_member's_sign": {"agree": 0, "disagree": 0, "too_close_to_tell": 2}, "on_each_pair's_order": {"agree": 0, "disagree": 0, "too_close_to_tell": 1}}, "all methods": {"on_each_member's_sign": {"agree": 0, "disagree": 0, "too_close_to_tell": 2}, "on_each_pair's_order": {"agree": 0, "disagree": 0, "too_close_to_tell": 1}}, "r²SCAN+rVV10 against rev-vdW-DF2": {"on_each_member's_sign": {"agree": 0, "disagree": 0, "too_close_to_tell": 2}, "on_each_pair's_order": {"agree": 0, "disagree": 0, "too_close_to_tell": 1}, "mean_difference": 0.0, "mean_absolute_difference_as_percent_of_the_mean_size": null, "mean_absolute_difference_in_changes_between_members_as_percent_of_their_mean_size": null}, "optB88-vdW against rev-vdW-DF2": {"on_each_member's_sign": {"agree": 0, "disagree": 0, "too_close_to_tell": 2}, "on_each_pair's_order": {"agree": 0, "disagree": 0, "too_close_to_tell": 1}, "mean_difference": 0.0, "mean_absolute_difference_as_percent_of_the_mean_size": null, "mean_absolute_difference_in_changes_between_members_as_percent_of_their_mean_size": null}, "RPBE against rev-vdW-DF2": {"on_each_member's_sign": {"agree": 0, "disagree": 0, "too_close_to_tell": 2}, "on_each_pair's_order": {"agree": 0, "disagree": 0, "too_close_to_tell": 1}, "mean_difference": 0.0, "mean_absolute_difference_as_percent_of_the_mean_size": null, "mean_absolute_difference_in_changes_between_members_as_percent_of_their_mean_size": null}}}]}